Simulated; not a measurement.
{"series": "Pairs of an interstitial O with a defect on a site of Si in silicon, at the charge +1", "what_changes": "the partner", "about": "These values are gathered from the members' own records, and the series may have further members that aren't given here. A pair of members is compared in the methods that have both. The methods disagree on it if two put it in opposite orders, each by more than any stated margin, and it's otherwise too close to tell if one is within that margin. Signs are counted likewise. A percentage is null where the mean size is within the margin. Agreement between methods doesn't show that they're right.", "quantities": [{"quantity": "the relaxation volume with the Fermi level tied to the conduction band's edge, in Å³", "methods_and_checks": ["Plane-wave PAW DFT, from supercells' stresses, with each method on its own lattice. Against measurements, and as a share of their mean size, HSE06 missed the volumes of 12 dopants in Si, Ge, GaAs and diamond by 20% on average, the pressure shifts of 16 levels in Si, Ge, GaAs and InP by 19%, and the traceless dipoles of 6 defects in Si and diamond by 26%, with every clear sign right. Most of those levels' shifts are largely the band's own. No other host was checked, and so no oxide or nitride."], "members": [{"member": "Al on a site of Si", "HSE06": 5.8, "DD-r²SCAN": 6.0, "r²SCAN": 6.0}, {"member": "As on a site of Si", "HSE06": 11.4, "DD-r²SCAN": 11.3, "r²SCAN": 11.4}, {"member": "Au on a site of Si", "HSE06": 10.7, "DD-r²SCAN": 10.6, "r²SCAN": 10.7}, {"member": "N on a site of Si", "HSE06": -18.5, "DD-r²SCAN": -17.8, "r²SCAN": -17.6}, {"member": "Pt on a site of Si", "HSE06": 8.0, "DD-r²SCAN": 8.0, "r²SCAN": 8.1}, {"member": "S on a site of Si", "HSE06": 10.4, "DD-r²SCAN": 10.3, "r²SCAN": 10.1}, {"member": "Se on a site of Si", "HSE06": 13.6, "DD-r²SCAN": 13.8, "r²SCAN": 13.8}, {"member": "a vacancy of Si", "HSE06": -7.4, "DD-r²SCAN": -7.5, "r²SCAN": -7.7}], "agreement": {"margin": 0.7, "all methods": {"on_each_member's_sign": {"agree": 8, "disagree": 0}, "on_each_pair's_order": {"agree": 26, "disagree": 0, "too_close_to_tell": 2}}, "DD-r²SCAN against HSE06": {"on_each_member's_sign": {"agree": 8, "disagree": 0}, "on_each_pair's_order": {"agree": 26, "disagree": 0, "too_close_to_tell": 2}, "mean_difference": 0.0875, "mean_absolute_difference_as_percent_of_the_mean_size": 1.7, "mean_absolute_difference_in_changes_between_members_as_percent_of_their_mean_size": 2.4}, "r²SCAN against HSE06": {"on_each_member's_sign": {"agree": 8, "disagree": 0}, "on_each_pair's_order": {"agree": 26, "disagree": 0, "too_close_to_tell": 2}, "mean_difference": 0.1, "mean_absolute_difference_as_percent_of_the_mean_size": 2.3, "mean_absolute_difference_in_changes_between_members_as_percent_of_their_mean_size": 3.5}}}]}